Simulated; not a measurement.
{"series": "Wet etching by H₂O₂ with NH₃, as an oxidant, with 3 further water molecules: M(OH)₃–M′H₃", "what_changes": "the elements M and M′", "about": "These values are gathered from the members' own records, and the series may have further members that aren't given here. A pair of members is compared in the methods that have both. The methods disagree on it if two put it in opposite orders, each by more than any stated margin, and it's otherwise too close to tell if one is within that margin. Signs are counted likewise. A percentage is null where the mean size is within the margin. Agreement between methods doesn't show that they're right.", "quantities": [{"quantity": "the free-energy barrier at 25 °C, in kJ/mol, as the largest rise from the separate reactants, their complex or an intermediate", "methods_and_checks": ["Each cluster is a free molecule, whose name gives the bond that breaks after a dash, or as atoms 1 and 2 of its SMILES, and one step's rate isn't a film's etch rate. The functionals' values are def2-TZVPD single points by PySCF 2.15.1, in SMD water unless another continuum is named, on B3LYP-D4's structures, which a learned potential proposed, and with B3LYP-D4's vibrations. Any CCSD(T) is Psi4 1.11's DLPNO, with MP2's correction to the basis limit and ωB97M-V's solvation. The separate reactants are the cluster alone, and the etchant with its waters, each at 1 mol/L but for water, which is pure. Every method's barrier is along the path whose top is the lowest found by ωB97M-V, though it may start from a minimum beside that path, and every method's highest free energy is on that same path, which needn't be the lowest by the other methods. These calculations missed their check against measurements. ωB97M-V's barriers are 13 kJ/mol (17%) off on average for molecules in water, and order 49 of 53 clearly different pairs rightly, but its differences are about as far off as the measured ones are large. Against films' etch rates it's 27 kJ/mol (30%) off for Si, Ge and their compounds, and 44 (54%) too low for metals' oxides. It orders only 24 of 35 clear pairs of films rightly, and wrongly makes nitride faster than silica in dilute HF, and Ge slower than Si in H₂O₂.", "In our oxidations by peroxides, ωB97M-V is on average 14 kJ/mol (about 12% of the barrier) above CCSD(T) at 100 highest saddles whose O–O is over 1.7 Å, by up to 49, but on average level with it at 292 shorter ones. So a barrier with a long O–O is probably too high, and its choice between two mechanisms with unlike O–O lengths is unreliable.", "The products' complex is the lowest oxidised form that was found, which may lie further steps beyond the last saddle.", "The etchant's parts start together, and the cost of bringing them together from a dilute bath is left out."], "members": [{"member": "Si(OH)₃–SiH₃", "note": "Oxidation in several steps. Its zero leaves out the coming together of NH₃ and H₂O₂ from a dilute bath, whose free energy is +3 kJ/mol by ωB97M-V at 1 mol/L, from three waters round each.", "ωB97M-V": 55.9, "PBE0-D3(BJ)": 49.5, "r²SCAN-D4": 41.0, "LC-ωPBE-D3(BJ)": 77.9, "ωB97M-V in C-PCM": 55.0}, {"member": "Si(OH)₃–GeH₃", "note": "Oxidation in several steps. Its zero leaves out the coming together of NH₃ and H₂O₂ from a dilute bath, whose free energy is +3 kJ/mol by ωB97M-V at 1 mol/L, from three waters round each.", "ωB97M-V": 55.5, "PBE0-D3(BJ)": 53.7, "r²SCAN-D4": 42.8, "LC-ωPBE-D3(BJ)": 81.0, "ωB97M-V in C-PCM": 57.6}, {"member": "Ge(OH)₃–SiH₃", "note": "Oxidation in several steps. Its zero leaves out the coming together of NH₃ and H₂O₂ from a dilute bath, whose free energy is +3 kJ/mol by ωB97M-V at 1 mol/L, from three waters round each.", "ωB97M-V": 64.6, "PBE0-D3(BJ)": 42.8, "r²SCAN-D4": 32.5, "LC-ωPBE-D3(BJ)": 74.6, "ωB97M-V in C-PCM": 66.2}, {"member": "Ge(OH)₃–GeH₃", "note": "Oxidation in several steps. Its zero leaves out the coming together of NH₃ and H₂O₂ from a dilute bath, whose free energy is +3 kJ/mol by ωB97M-V at 1 mol/L, from three waters round each.", "ωB97M-V": 105.0, "PBE0-D3(BJ)": 87.4, "r²SCAN-D4": 47.2, "LC-ωPBE-D3(BJ)": 131.3, "ωB97M-V in C-PCM": 100.9}], "agreement": {"margin": 4.0, "all methods": {"on_each_member's_sign": {"agree": 4, "disagree": 0}, "on_each_pair's_order": {"agree": 3, "disagree": 2, "too_close_to_tell": 1}}, "PBE0-D3(BJ) against ωB97M-V": {"on_each_member's_sign": {"agree": 4, "disagree": 0}, "on_each_pair's_order": {"agree": 3, "disagree": 2, "too_close_to_tell": 1}, "mean_difference": -11.9, "mean_absolute_difference_as_percent_of_the_mean_size": 16.9, "mean_absolute_difference_in_changes_between_members_as_percent_of_their_mean_size": 45.3}, "r²SCAN-D4 against ωB97M-V": {"on_each_member's_sign": {"agree": 4, "disagree": 0}, "on_each_pair's_order": {"agree": 3, "disagree": 2, "too_close_to_tell": 1}, "mean_difference": -29.4, "mean_absolute_difference_as_percent_of_the_mean_size": 41.8, "mean_absolute_difference_in_changes_between_members_as_percent_of_their_mean_size": 97.0}, "LC-ωPBE-D3(BJ) against ωB97M-V": {"on_each_member's_sign": {"agree": 4, "disagree": 0}, "on_each_pair's_order": {"agree": 3, "disagree": 1, "too_close_to_tell": 2}, "mean_difference": 21.0, "mean_absolute_difference_as_percent_of_the_mean_size": 29.8, "mean_absolute_difference_in_changes_between_members_as_percent_of_their_mean_size": 33.3}, "ωB97M-V in C-PCM against ωB97M-V": {"on_each_member's_sign": {"agree": 4, "disagree": 0}, "on_each_pair's_order": {"agree": 5, "disagree": 0, "too_close_to_tell": 1}, "mean_difference": -0.325, "mean_absolute_difference_as_percent_of_the_mean_size": 3.1, "mean_absolute_difference_in_changes_between_members_as_percent_of_their_mean_size": 13.4}}}, {"quantity": "the path's highest free energy above the separate reactants at 25 °C, in kJ/mol", "methods_and_checks": ["Each cluster is a free molecule, whose name gives the bond that breaks after a dash, or as atoms 1 and 2 of its SMILES, and one step's rate isn't a film's etch rate. The functionals' values are def2-TZVPD single points by PySCF 2.15.1, in SMD water unless another continuum is named, on B3LYP-D4's structures, which a learned potential proposed, and with B3LYP-D4's vibrations. Any CCSD(T) is Psi4 1.11's DLPNO, with MP2's correction to the basis limit and ωB97M-V's solvation. The separate reactants are the cluster alone, and the etchant with its waters, each at 1 mol/L but for water, which is pure. Every method's barrier is along the path whose top is the lowest found by ωB97M-V, though it may start from a minimum beside that path, and every method's highest free energy is on that same path, which needn't be the lowest by the other methods. These calculations missed their check against measurements. ωB97M-V's barriers are 13 kJ/mol (17%) off on average for molecules in water, and order 49 of 53 clearly different pairs rightly, but its differences are about as far off as the measured ones are large. Against films' etch rates it's 27 kJ/mol (30%) off for Si, Ge and their compounds, and 44 (54%) too low for metals' oxides. It orders only 24 of 35 clear pairs of films rightly, and wrongly makes nitride faster than silica in dilute HF, and Ge slower than Si in H₂O₂.", "In our oxidations by peroxides, ωB97M-V is on average 14 kJ/mol (about 12% of the barrier) above CCSD(T) at 100 highest saddles whose O–O is over 1.7 Å, by up to 49, but on average level with it at 292 shorter ones. So a barrier with a long O–O is probably too high, and its choice between two mechanisms with unlike O–O lengths is unreliable.", "The products' complex is the lowest oxidised form that was found, which may lie further steps beyond the last saddle.", "The etchant's parts start together, and the cost of bringing them together from a dilute bath is left out."], "members": [{"member": "Si(OH)₃–SiH₃", "ωB97M-V": 55.9, "PBE0-D3(BJ)": 49.5, "r²SCAN-D4": 41.0, "LC-ωPBE-D3(BJ)": 77.9, "ωB97M-V in C-PCM": 55.0}, {"member": "Si(OH)₃–GeH₃", "ωB97M-V": 55.5, "PBE0-D3(BJ)": 53.7, "r²SCAN-D4": 42.8, "LC-ωPBE-D3(BJ)": 81.0, "ωB97M-V in C-PCM": 57.6}, {"member": "Ge(OH)₃–SiH₃", "ωB97M-V": 41.4, "PBE0-D3(BJ)": 41.9, "r²SCAN-D4": 32.5, "LC-ωPBE-D3(BJ)": 74.6, "ωB97M-V in C-PCM": 38.7}, {"member": "Ge(OH)₃–GeH₃", "ωB97M-V": 105.0, "PBE0-D3(BJ)": 87.4, "r²SCAN-D4": 47.2, "LC-ωPBE-D3(BJ)": 131.3, "ωB97M-V in C-PCM": 100.9}], "agreement": {"margin": 4.0, "all methods": {"on_each_member's_sign": {"agree": 4, "disagree": 0}, "on_each_pair's_order": {"agree": 4, "disagree": 0, "too_close_to_tell": 2}}, "PBE0-D3(BJ) against ωB97M-V": {"on_each_member's_sign": {"agree": 4, "disagree": 0}, "on_each_pair's_order": {"agree": 5, "disagree": 0, "too_close_to_tell": 1}, "mean_difference": -6.32, "mean_absolute_difference_as_percent_of_the_mean_size": 10.2, "mean_absolute_difference_in_changes_between_members_as_percent_of_their_mean_size": 30.8}, "r²SCAN-D4 against ωB97M-V": {"on_each_member's_sign": {"agree": 4, "disagree": 0}, "on_each_pair's_order": {"agree": 5, "disagree": 0, "too_close_to_tell": 1}, "mean_difference": -23.6, "mean_absolute_difference_as_percent_of_the_mean_size": 36.6, "mean_absolute_difference_in_changes_between_members_as_percent_of_their_mean_size": 77.9}, "LC-ωPBE-D3(BJ) against ωB97M-V": {"on_each_member's_sign": {"agree": 4, "disagree": 0}, "on_each_pair's_order": {"agree": 4, "disagree": 0, "too_close_to_tell": 2}, "mean_difference": 26.8, "mean_absolute_difference_as_percent_of_the_mean_size": 41.5, "mean_absolute_difference_in_changes_between_members_as_percent_of_their_mean_size": 18.0}, "ωB97M-V in C-PCM against ωB97M-V": {"on_each_member's_sign": {"agree": 4, "disagree": 0}, "on_each_pair's_order": {"agree": 5, "disagree": 0, "too_close_to_tell": 1}, "mean_difference": -1.4, "mean_absolute_difference_as_percent_of_the_mean_size": 3.8, "mean_absolute_difference_in_changes_between_members_as_percent_of_their_mean_size": 10.7}}}]}